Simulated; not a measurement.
{"formula": "Sr3As2", "space_group": "Pnma", "property": "pair of antisites", "of": {"defect": "As and Sr on each other's sites", "ends_as": "another defect, in which an exchanged atom lies far from the site that it was given", "charge": 0}, "method": {"name": "r²SCAN+rVV10 supercell, relaxed in a fixed cell", "program": "dft", "known_error": "It wasn't checked against measurement; in our tests larger cells changed it by up to 0.52 eV, and may change it by more where the two atoms aren't neighbours or leave their sites."}, "notes": ["Two nearby atoms of unlike elements, from among As and Sr, were exchanged in a supercell of 80 atoms that repeats every 12.2 Å, and all atoms were relaxed in the fixed cell.", "Only the neutral defect was calculated, though in a crystal with a gap a charged one may cost less.", "An element's sites are numbered in the order in which the structure lists them.", "The remaining notes are on the crystal's structure and ground state.", "The gap in r²SCAN+rVV10 is typically 20 to 30% too narrow, by our tests."], "values": {"energy_to_exchange_two_nearby_atoms_eV": 4.2}, "structure": {"cell": {"a": 8.126, "b": 4.536, "c": 17.212}, "sites": [["Sr", "4c", 0.0178, 0.25, 0.106], ["Sr", "4c", 0.1425, 0.25, 0.7172], ["Sr", "4c", 0.369, 0.25, 0.9363], ["As", "4c", 0.1537, 0.25, 0.3007], ["As", "4c", 0.2681, 0.25, 0.5448]], "relaxed_in": "r²SCAN+rVV10", "starting_structure": "a guess, made by putting other elements into another crystal's structure, and relaxing or resizing it with learned potentials"}, "ground_state": {"method": "r²SCAN+rVV10", "program": "dft", "energy_above_hull_meV_per_atom": 0, "magnetic_order": "none"}, "notes_on_the_results": {"notes": ["The cheapest pair that stays exchanged is As1–Sr3 (3.26 Å), whose exchange takes 4.20 eV.", "The exchanged Sr ends 1.9 Å from the site that it was given, so the energy is that of what the swap turns into, and not of a plain pair of antisites. The distances that shorten by 0.4 Å or more, to under 3.6 Å, are 1 Sr–Sr from 4.54 to 3.59 Å, 1 As–Sr from 4.20 to 2.97 Å, 1 As–Sr from 3.94 to 3.15 Å, 1 As–Sr from 3.81 to 3.16 Å, 1 As–Sr from 4.90 to 3.20 Å, 1 As–As from 3.26 to 2.50 Å and 5 more, which may include new bonds. In all, 1 As and 2 Sr move by 1.4 to 2.1 Å.", "The crystal's gap in r²SCAN+rVV10 is 1.20 eV, and the swap leaves 2.0 electrons in it, about 0.8 eV above the valence band.", "A learned potential (PET-OMat) gave DFT its first guesses. It also pushed the atoms around this pair to look for other minima, and the lowest that it reached in that way led DFT to a higher form. Also relaxed: As1–Sr3 (3.26 Å) from a pushed guess, 0.02 eV higher; As1–Sr2 (7.01 Å), 1.60 eV higher; As1–Sr1 (3.37 Å), 1.75 eV higher; As1–Sr2 (6.16 Å), 2.35 eV higher; As1–Sr1 (5.41 Å), 3.31 eV higher. As1–Sr2 (3.15 Å), As2–Sr1 (3.05 Å), As1–Sr2 (3.32 Å), As1–Sr1 (3.53 Å), As2–Sr2 (3.14 Å), As2–Sr3 (3.26 Å) and As2–Sr1 (3.29 Å) don't count, since on relaxing one of the two atoms goes back to its own site. But the exchange of As1–Sr2 (3.15 Å) then leaves another defect, with an atom of Sr 2.6 Å from the nearest Sr site. That takes only about 3.1 eV, on the relaxation's k-points and with no further check, so the crystal may disorder more easily than its swap suggests. Further pairs were relaxed only with that potential, which puts As2–Sr3 (3.14 Å) and As2–Sr2 (5.10 Å) higher, though it can misrank them, but can't rule out As1–Sr1 (5.75 Å), As1–Sr1 (5.65 Å), As2–Sr2 (5.52 Å) and As2–Sr1 (5.61 Å)."]}, "run_times": {"this_property": ["The learned potential PET-OMat, relaxations of a supercell with an antisite pair, 2 runs (80 atoms): 1.7 min (10 defect positions) and 2.0 min (8 defect positions) on 16 vCPUs (AMD EPYC).", "r²SCAN+rVV10 relaxation in a fixed cell, 31 runs (80 atoms, 4 k-points): from 71 s (5 steps) to 6.5 min (24 steps) on 16 vCPUs, summing to 1.7 h.", "r²SCAN+rVV10 single point, 37 runs (80 atoms): from 35 s (4 k-points, spin-polarised) to 5.5 min (8 k-points, spin-polarised) on 16 vCPUs, summing to 87 min.", "r²SCAN+rVV10 single point, 2 runs (20 atoms): 15 s (16 k-points) and 24 s (32 k-points) on 4 vCPUs (Intel Xeon).", "Together these used 51 vCPU-hours.", "Its runs, timed or not, include those on the perfect crystal."]}}